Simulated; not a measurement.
{"formula": "CaAg4As2", "space_group": "R-3m", "property": "orbital make-up of the electronic states", "method": {"name": "r²SCAN, with Löwdin's projections of the states", "program": "our DFT code", "known_error": "In our tests on 61 crystals, our DFT code and VASP agreed within 0.05 eV on a centre and 1 point on a share nine times in ten, but another choice of orbitals often changes a share by 10 to 60% of itself, and typically moves a centre by 0.1 eV, or by 0.3 for an early metal's d and 0.7 for a metal's p."}, "notes": ["Our DFT code projects the states on free atoms' orbitals, made orthogonal by Löwdin's method, and our own script averages over energy, so counts and shares are approximate.", "A shell's centre is the mean energy of the middle 80% of its filled states, over all its element's atoms, and its marks are the means around their 10% and 90% points. Its count includes its share of the bonds, so a formally empty shell has one too.", "Energies are from the Fermi level, and states are counted down to −12 eV, or −17 for As 4s and As 4p. A shell may have gaps between its marks, so its centre is a mean and needn't be a level. Weight in a distant band can pull a mark far out, and the centre too.", "Densities of states are of both spins, and are converged to about 5%, except beside narrow peaks and in dips. Those at the Fermi level are averaged over about 0.1 eV, so beside a steep edge they take in its tail.", "The rest of the states lies in shells that aren't named, such as most elements' outer s, or in no orbital, as between the atoms. Most metals' empty p shells aren't projected on, so their neighbours' counts and shares take in part of that weight.", "The empty d shell of Ca is projected on for the shares, and not for the counts.", "The d shell of Ca is wide enough to take in part of the neighbours' states, so its weight at the Fermi level can be too high."], "values": {"filled_shells": {"Ag 4d": {"electrons_per_atom": 9.9, "centre_eV": -5.08, "lower_mark_eV": -6.2, "upper_mark_eV": -3.8}, "As 4s": {"electrons_per_atom": 1.8, "centre_eV": -11.26, "lower_mark_eV": -11.8, "upper_mark_eV": -6.1}, "As 4p": {"electrons_per_atom": 4.4, "centre_eV": -3.1, "lower_mark_eV": -6.1, "upper_mark_eV": -1.0}}, "states_at_the_fermi_level_per_eV_per_atom": 0.09, "mean_states_per_eV_per_atom_in_ranges_from_the_fermi_level": {"−1.5 to 0 eV": 0.28, "−0.3 to 0 eV": 0.066, "0 to 0.3 eV": 0.1, "0 to 1.5 eV": 0.24}, "shares_at_the_fermi_level_percent": {"As 4p": 42, "Ca 3d": 17, "Ag 4d": 10, "As 4s": 1, "the rest": 30}, "states_at_the_fermi_level_per_eV_per_atom_of_its_element": {"Ca 3d": 0.11, "Ag 4d": 0.016, "As 4s": 0.003, "As 4p": 0.13}}, "structure": {"cell": {"a": 4.542, "c": 23.365}, "sites": [["Ca", "3a", 0, 0, 0], ["Ag", "6c", 0, 0, 0.1456], ["Ag", "6c", 0, 0, 0.4275], ["As", "6c", 0, 0, 0.2613]], "relaxed_in": "r²SCAN", "starting_structure": "a guess, made by putting other elements into another crystal's structure, and relaxing or resizing it with learned potentials"}, "ground_state": {"method": "r²SCAN", "program": "our DFT code", "energy_above_hull_meV_per_atom": 36, "magnetic_order": "none"}, "notes_on_the_results": {"notes": ["Within 1.5 eV of the Fermi level the density of states, per eV and atom and averaged over about 0.1 eV, is highest (0.67) at the lower end of that range. Within 1.5 eV of the Fermi level it is lowest (0.058) at −0.25 eV."]}, "run_times": {"this_property": ["Our DFT code, r²SCAN single point with density of states, 2 runs (7 atoms, 9×9×9 k-mesh, 17×17×17 k-mesh for the density of states): 20 to 22 s each on 16 vCPUs (AMD EPYC).", "Of these, the runs added for the analysis of the shells (methods run: r²SCAN) used 5.3 vCPU-minutes.", "Of these, the runs added for the analysis of the Fermi level (methods run: r²SCAN) used 5.9 vCPU-minutes.", "A calculation may also rest on runs that weren't added for it."]}}